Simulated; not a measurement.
{"series": "Paramagnetic pairs with F on a site of O in orthorhombic Si₂N₂O, at the charge +1", "what_changes": "its partner (a small v is a vacancy)", "about": "These values are gathered from the members' own records, and the series may have further members that aren't given here. A pair of members is compared in the methods that have both. The methods disagree on it if two put it in opposite orders, each by more than any stated margin, and it's otherwise too close to tell if one is within that margin. Signs are counted likewise. A percentage is null where the mean size is within the margin. Agreement between methods doesn't show that they're right.", "quantities": [{"quantity": "the principal hyperfine coupling of ¹⁴N, for the shell and along the axis where it's largest in HSE06, in MHz", "methods_and_checks": ["These are calculated by DFT in VASP, in HSE06, a dielectric-dependent PBE0, r²SCAN and PBEsol, all at HSE06's static structure, with no spin–orbit coupling. Even in the hybrids, a small isotropic part can be off by tens of per cent or more for that reason, as each record's tests on radicals show. Each cell has one k-point. For the same spin density a coupling goes as 1/S. Against measured couplings, HSE06's median error in size was 7% for nuclei other than transition-metal guests' own, which passed our check, and 39% for those, which missed it: d³ and d⁵ ions were too small, and the d⁷ and d⁸ ions of Co, Ni and Cu too large."], "members": [{"member": "N_O, S = 1/2", "HSE06": 103.0, "DD-PBE0": 105.0, "r²SCAN": 124.0, "PBEsol": 83.6}, {"member": "O_N, S = 1/2", "note": "never the lowest charge", "HSE06": 27.0, "DD-PBE0": 26.9, "r²SCAN": 27.7, "PBEsol": 27.4}, {"member": "P_Si, S = 1/2", "HSE06": 32.1, "DD-PBE0": 32.4, "r²SCAN": 36.0, "PBEsol": 30.6}, {"member": "v_N, S = 1/2", "note": "never the lowest charge", "HSE06": 22.6, "DD-PBE0": 23.0, "r²SCAN": 24.3, "PBEsol": 21.0}], "agreement": {"margin": 1.0, "all methods": {"on_each_member's_sign": {"agree": 4, "disagree": 0}, "on_each_pair's_order": {"agree": 6, "disagree": 0}}, "DD-PBE0 against HSE06": {"on_each_member's_sign": {"agree": 4, "disagree": 0}, "on_each_pair's_order": {"agree": 6, "disagree": 0}, "mean_difference": 0.65, "mean_absolute_difference_as_percent_of_the_mean_size": 1.5, "mean_absolute_difference_in_changes_between_members_as_percent_of_their_mean_size": 2.6}, "r²SCAN against HSE06": {"on_each_member's_sign": {"agree": 4, "disagree": 0}, "on_each_pair's_order": {"agree": 6, "disagree": 0}, "mean_difference": 6.82, "mean_absolute_difference_as_percent_of_the_mean_size": 14.8, "mean_absolute_difference_in_changes_between_members_as_percent_of_their_mean_size": 25.6}, "PBEsol against HSE06": {"on_each_member's_sign": {"agree": 4, "disagree": 0}, "on_each_pair's_order": {"agree": 6, "disagree": 0}, "mean_difference": -5.53, "mean_absolute_difference_as_percent_of_the_mean_size": 12.4, "mean_absolute_difference_in_changes_between_members_as_percent_of_their_mean_size": 24.2}}}, {"quantity": "the principal hyperfine coupling of ¹⁷O, for the shell and along the axis where it's largest in HSE06, in MHz", "methods_and_checks": ["These are calculated by DFT in VASP, in HSE06, a dielectric-dependent PBE0, r²SCAN and PBEsol, all at HSE06's static structure, with no spin–orbit coupling. Even in the hybrids, a small isotropic part can be off by tens of per cent or more for that reason, as each record's tests on radicals show. Each cell has one k-point. For the same spin density a coupling goes as 1/S. Against measured couplings, HSE06's median error in size was 7% for nuclei other than transition-metal guests' own, which passed our check, and 39% for those, which missed it: d³ and d⁵ ions were too small, and the d⁷ and d⁸ ions of Co, Ni and Cu too large."], "members": [{"member": "N_O, S = 1/2", "HSE06": -2.95, "DD-PBE0": -2.71, "r²SCAN": -3.84, "PBEsol": -4.4}, {"member": "O_N, S = 1/2", "note": "never the lowest charge", "HSE06": -191.0, "DD-PBE0": -191.0, "r²SCAN": -197.0, "PBEsol": -193.0}, {"member": "P_Si, S = 1/2", "HSE06": -9.85, "DD-PBE0": -9.82, "r²SCAN": -12.8, "PBEsol": -10.1}, {"member": "v_N, S = 1/2", "note": "never the lowest charge", "HSE06": -62.3, "DD-PBE0": -62.8, "r²SCAN": -65.4, "PBEsol": -60.2}], "agreement": {"margin": 1.0, "all methods": {"on_each_member's_sign": {"agree": 4, "disagree": 0}, "on_each_pair's_order": {"agree": 6, "disagree": 0}}, "DD-PBE0 against HSE06": {"on_each_member's_sign": {"agree": 4, "disagree": 0}, "on_each_pair's_order": {"agree": 6, "disagree": 0}, "mean_difference": -0.0575, "mean_absolute_difference_as_percent_of_the_mean_size": 0.3, "mean_absolute_difference_in_changes_between_members_as_percent_of_their_mean_size": 0.4}, "r²SCAN against HSE06": {"on_each_member's_sign": {"agree": 4, "disagree": 0}, "on_each_pair's_order": {"agree": 6, "disagree": 0}, "mean_difference": -3.24, "mean_absolute_difference_as_percent_of_the_mean_size": 4.9, "mean_absolute_difference_in_changes_between_members_as_percent_of_their_mean_size": 2.5}, "PBEsol against HSE06": {"on_each_member's_sign": {"agree": 4, "disagree": 0}, "on_each_pair's_order": {"agree": 6, "disagree": 0}, "mean_difference": -0.4, "mean_absolute_difference_as_percent_of_the_mean_size": 2.2, "mean_absolute_difference_in_changes_between_members_as_percent_of_their_mean_size": 2.2}}}, {"quantity": "the principal hyperfine coupling of ²⁹Si, for the shell and along the axis where it's largest in HSE06, in MHz", "methods_and_checks": ["These are calculated by DFT in VASP, in HSE06, a dielectric-dependent PBE0, r²SCAN and PBEsol, all at HSE06's static structure, with no spin–orbit coupling. Even in the hybrids, a small isotropic part can be off by tens of per cent or more for that reason, as each record's tests on radicals show. Each cell has one k-point. For the same spin density a coupling goes as 1/S. Against measured couplings, HSE06's median error in size was 7% for nuclei other than transition-metal guests' own, which passed our check, and 39% for those, which missed it: d³ and d⁵ ions were too small, and the d⁷ and d⁸ ions of Co, Ni and Cu too large."], "members": [{"member": "N_O, S = 1/2", "HSE06": 33.9, "DD-PBE0": 35.3, "r²SCAN": 35.0, "PBEsol": 27.2}, {"member": "O_N, S = 1/2", "note": "never the lowest charge", "HSE06": -1499.0, "DD-PBE0": -1514.0, "r²SCAN": -1506.0, "PBEsol": -1419.0}, {"member": "P_Si, S = 1/2", "HSE06": -12.7, "DD-PBE0": -12.3, "r²SCAN": -13.2, "PBEsol": -14.7}, {"member": "v_N, S = 1/2", "note": "never the lowest charge", "HSE06": -411.0, "DD-PBE0": -416.0, "r²SCAN": -427.0, "PBEsol": -392.0}], "agreement": {"margin": 1.0, "all methods": {"on_each_member's_sign": {"agree": 4, "disagree": 0}, "on_each_pair's_order": {"agree": 6, "disagree": 0}}, "DD-PBE0 against HSE06": {"on_each_member's_sign": {"agree": 4, "disagree": 0}, "on_each_pair's_order": {"agree": 6, "disagree": 0}, "mean_difference": -4.55, "mean_absolute_difference_as_percent_of_the_mean_size": 1.1, "mean_absolute_difference_in_changes_between_members_as_percent_of_their_mean_size": 1.1}, "r²SCAN against HSE06": {"on_each_member's_sign": {"agree": 4, "disagree": 0}, "on_each_pair's_order": {"agree": 6, "disagree": 0}, "mean_difference": -5.6, "mean_absolute_difference_as_percent_of_the_mean_size": 1.3, "mean_absolute_difference_in_changes_between_members_as_percent_of_their_mean_size": 1.2}, "PBEsol against HSE06": {"on_each_member's_sign": {"agree": 4, "disagree": 0}, "on_each_pair's_order": {"agree": 6, "disagree": 0}, "mean_difference": 22.6, "mean_absolute_difference_as_percent_of_the_mean_size": 5.5, "mean_absolute_difference_in_changes_between_members_as_percent_of_their_mean_size": 5.6}}}]}